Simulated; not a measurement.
{"series": "Adsorption of the methylsilanes on Ge(100)-(2×1), with one H on each dimer atom", "what_changes": "the number of methyl groups", "about": "These values are gathered from the members' own records, and the series may have further members that aren't given here. A pair of members is compared in the methods that have both. The methods disagree on it if two put it in opposite orders, each by more than any stated margin, and it's otherwise too close to tell if one is within that margin. Signs are counted likewise. A percentage is null where the mean size is within the margin. Agreement between methods doesn't show that they're right.", "quantities": [{"quantity": "adsorption energy, in eV", "methods_and_checks": ["Plane-wave PAW DFT, with one adsorbate in a periodic slab's cell. A learned potential proposed the poses, r²SCAN+rVV10 relaxed the best, and the other functionals took its lowest structure, which they relaxed again on metals and left as it was elsewhere, so another form may be lower in them. Each value is for the lowest structure found in which the adsorbate stays whole, counted from the clean slab and the free adsorbate, and is negative for binding. A member that reacted in every start, or in effect in its lowest structure, is missing. Reactions weren't searched for and no barrier was calculated, so a member with no remark on a lower product may be only metastable too. Members can also differ in their cell, as each one's coverage shows, and unlike surfaces in their slab's thickness and in how fully they're ended."], "members": [{"member": "SiH4", "note": "0.8 per nm²; no bond to the surface; its class is unchecked against measurements", "r²SCAN+rVV10": -0.21, "rev-vdW-DF2": -0.2, "RPBE-D3": -0.19, "HSE06-D3": -0.32, "ωB97M-V": -0.28}, {"member": "SiHMe3", "note": "0.8 per nm²; no bond to the surface; its class is unchecked against measurements", "r²SCAN+rVV10": -0.3, "rev-vdW-DF2": -0.3, "RPBE-D3": -0.32, "HSE06-D3": -0.45, "ωB97M-V": -0.4}, {"member": "SiMe4", "note": "0.8 per nm²; no bond to the surface; its class is unchecked against measurements", "r²SCAN+rVV10": -0.29, "rev-vdW-DF2": -0.27, "RPBE-D3": -0.3, "HSE06-D3": -0.41, "ωB97M-V": -0.37}], "agreement": {"margin": 0.05, "all methods": {"on_each_member's_sign": {"agree": 3, "disagree": 0}, "on_each_pair's_order": {"agree": 2, "disagree": 0, "too_close_to_tell": 1}}, "rev-vdW-DF2 against r²SCAN+rVV10": {"on_each_member's_sign": {"agree": 3, "disagree": 0}, "on_each_pair's_order": {"agree": 2, "disagree": 0, "too_close_to_tell": 1}, "mean_difference": 0.01, "mean_absolute_difference_as_percent_of_the_mean_size": 3.7, "mean_absolute_difference_in_changes_between_members_as_percent_of_their_mean_size": 22.2}, "RPBE-D3 against r²SCAN+rVV10": {"on_each_member's_sign": {"agree": 3, "disagree": 0}, "on_each_pair's_order": {"agree": 2, "disagree": 0, "too_close_to_tell": 1}, "mean_difference": -0.00333, "mean_absolute_difference_as_percent_of_the_mean_size": 6.3, "mean_absolute_difference_in_changes_between_members_as_percent_of_their_mean_size": 44.4}, "HSE06-D3 against r²SCAN+rVV10": {"on_each_member's_sign": {"agree": 3, "disagree": 0}, "on_each_pair's_order": {"agree": 2, "disagree": 0, "too_close_to_tell": 1}, "mean_difference": -0.127, "mean_absolute_difference_as_percent_of_the_mean_size": 47.5, "mean_absolute_difference_in_changes_between_members_as_percent_of_their_mean_size": 44.4}, "ωB97M-V against r²SCAN+rVV10": {"on_each_member's_sign": {"agree": 3, "disagree": 0}, "on_each_pair's_order": {"agree": 2, "disagree": 0, "too_close_to_tell": 1}, "mean_difference": -0.0833, "mean_absolute_difference_as_percent_of_the_mean_size": 31.3, "mean_absolute_difference_in_changes_between_members_as_percent_of_their_mean_size": 33.3}}}]}